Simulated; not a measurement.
{"formula": "LaCu9Si4", "space_group": "I4/mcm", "property": "Bader charges", "method": {"name": "r²SCAN, with Bader's analysis of the density", "program": "our DFT code", "known_error": "In our tests on over 100 crystals, our DFT code's and VASP's mean charges of an element differed by 0.01 e in the median, and by about 0.3 e at most, in perchlorates, where our DFT code's match a calculation with all the electrons."}, "notes": ["Sites are numbered by element in the order of the structure's list, and are given only where an element's atoms differ by 0.05 e or more.", "A Bader charge is not an oxidation state: in a salt it's usually smaller, and in an alloy it also counts how the atoms share the space.", "Our own script averages the atoms' charges, and gives any maximum of the density on a bond between two like atoms of a non-metal or metalloid to those atoms.", "Electrons between the atoms, as in an electride, count as an atom's unless the density has a maximum there."], "structure": {"cell": {"a": 8.07, "c": 11.522}, "sites": [["La", "4a", 0, 0, 0.25], ["Cu", "4d", 0, 0.5, 0], ["Cu", "16k", 0.0645, 0.2028, 0], ["Cu", "16l", 0.1235, 0.6235, 0.3181], ["Si", "16l", 0.1751, 0.6751, 0.1165]], "relaxed_in": "r²SCAN", "starting_structure": "a guess, made by putting other elements into another crystal's structure, and relaxing or resizing it with learned potentials"}, "values": {"mean_charges_e": {"La": 1.59, "Cu": -0.14, "Si": -0.09}, "charges_of_unlike_sites_e": {"Cu1": -0.23, "Cu2": -0.13, "Cu3": -0.12}, "mean_basin_volumes_Å3": {"La": 20.8, "Cu": 12.1, "Si": 14.5}}, "ground_state": {"method": "r²SCAN", "program": "our DFT code", "energy_above_hull_meV_per_atom": 0, "magnetic_order": "none"}, "run_times": {"this_property": ["Our DFT code, r²SCAN single point with Bader charges (28 atoms, 6×6×6 k-mesh): 19 s on 16 vCPUs (AMD EPYC)."]}}